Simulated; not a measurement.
{"formula": "LaInPO", "space_group": "R-3m", "property": "phonon spectrum", "method": {"name": "harmonic phonons by finite displacements in r²SCAN", "program": "The DFT code for the forces and phonopy 4.13 for the interpolation, with our own scripts for the force constants and sums", "known_error": "In our tests of r²SCAN on insulators without moments, the highest optical frequency at Γ, without any longitudinal shift, was typically 1.3% from the measured one (91 crystals) and the entropy at 298 K 1.2% (62), with nine in ten within about 6 and 4%, but one soft polar mode was 30% too low."}, "notes": ["The force constants are from frozen waves at 8 distinct wavevectors, on a superlattice that is at least 16 Å across.", "The LO–TO splitting is from Born charges and ε∞ found by perturbation theory with r²SCAN.", "The optical frequencies at Γ are without the shift of the longitudinal modes.", "The sums over the modes are given whether or not the crystal survives to each temperature, and leave out anharmonicity and thermal expansion.", "An instability between the calculated wavevectors could be missed, as could a weak one to a uniform strain.", "The Debye temperature is that of a Debye spectrum with the same mean frequency, and can lie far from the usual one, which rests on the sound waves.", "The dispersion's lines are in the reciprocal axes of the conventional cell, and run from Γ up to the wave that doubles the primitive cell. A point with * is interpolated, which is least sure for the lowest branches, and can make a real mode imaginary. At ζ = 0 the longitudinal modes have their shift for that direction.", "Wavevectors q are in the reciprocal axes of the conventional cell.", "The remaining notes are on the crystal's structure and ground state.", "The gap in r²SCAN is typically 20 to 30% too narrow, by our tests."], "structure": {"cell": {"a": 4.064, "c": 36.991}, "sites": [["La", "6c", 0, 0, 0.2077], ["In", "6c", 0, 0, 0.0377], ["P", "6c", 0, 0, 0.4022], ["O", "6c", 0, 0, 0.1428]], "relaxed_in": "r²SCAN", "starting_structure": "a guess, made by putting other elements into another crystal's structure, and relaxing or resizing it with learned potentials"}, "values": {"has_imaginary_modes": false, "highest_frequency_cm-1": 521, "optical_frequencies_at_gamma_cm-1": [58, 58, 73, 73, 100, 100, 109, 148, 196, 225, 256, 256, 258, 258, 288, 288, 293, 340, 340, 379, 423], "highest_longitudinal_frequency_at_gamma_cm-1": 521, "frequencies_at_zone_boundary_cm-1": {"q = (0, 0, 3/2)": [29, 29, 46, 46, 62, 71, 76, 76, 100, 100, 173, 185, 257, 257, 258, 258, 288, 288, 290, 291, 340, 340, 379, 521], "q = (1/2, 0, 1/2)": [70, 71, 79, 91, 93, 113, 118, 120, 128, 168, 177, 198, 238, 246, 251, 273, 274, 286, 293, 307, 322, 347, 428, 458], "q = (0, 1/2, 1)": [72, 74, 77, 91, 96, 102, 119, 120, 134, 168, 180, 193, 238, 246, 250, 273, 274, 281, 294, 315, 316, 347, 427, 460]}, "dispersion_cm-1": {"(ζ, 0, 0)": {"ζ = 0": [0, 0, 0, 58, 58, 73, 74, 100, 100, 109, 148, 196, 225, 256, 258, 258, 280, 288, 293, 340, 340, 378, 379, 423], "ζ = 3/8*": [70, 72, 75, 88, 88, 95, 116, 116, 136, 164, 171, 188, 235, 250, 250, 272, 274, 283, 299, 307, 327, 347, 428, 455], "ζ = 3/4": [62, 65, 66, 69, 81, 89, 108, 109, 114, 147, 165, 177, 228, 257, 260, 267, 275, 285, 292, 313, 336, 344, 419, 448], "ζ = 9/8*": [37, 38, 57, 60, 74, 76, 83, 95, 103, 115, 164, 184, 233, 257, 261, 262, 277, 283, 290, 327, 341, 346, 402, 457], "ζ = 3/2": [72, 74, 77, 91, 96, 102, 119, 120, 134, 168, 180, 193, 238, 246, 250, 273, 274, 281, 294, 315, 316, 347, 427, 460]}, "(ζ, ζ, 0)": {"ζ = 0": [0, 0, 0, 58, 58, 73, 74, 100, 100, 109, 148, 196, 225, 256, 258, 258, 280, 288, 293, 340, 340, 378, 379, 423], "ζ = 1/6*": [64, 72, 80, 81, 86, 87, 112, 112, 119, 156, 164, 175, 232, 252, 261, 274, 275, 284, 297, 303, 329, 351, 431, 440], "ζ = 1/4": [74, 84, 92, 97, 97, 107, 117, 123, 139, 168, 173, 178, 234, 242, 249, 277, 286, 290, 292, 301, 318, 360, 439, 445], "ζ = 1/3*": [76, 93, 93, 105, 107, 107, 109, 134, 149, 170, 175, 175, 227, 242, 246, 277, 279, 292, 302, 307, 309, 368, 443, 444], "ζ = 1/2": [72, 74, 77, 91, 96, 102, 119, 120, 134, 168, 180, 193, 238, 246, 250, 273, 274, 281, 294, 315, 316, 347, 427, 460]}, "(0, 0, ζ)": {"ζ = 0": [0, 0, 0, 58, 58, 73, 73, 100, 100, 112, 148, 196, 256, 256, 258, 258, 288, 288, 288, 293, 340, 340, 379, 521], "ζ = 3/8*": [9, 9, 17, 57, 57, 73, 73, 100, 100, 107, 152, 195, 256, 256, 258, 258, 288, 288, 288, 293, 340, 340, 379, 521], "ζ = 3/4*": [18, 18, 34, 53, 53, 75, 75, 96, 100, 100, 160, 192, 257, 257, 258, 258, 288, 288, 288, 292, 340, 340, 379, 521], "ζ = 9/8*": [25, 25, 48, 48, 50, 75, 75, 82, 100, 100, 168, 188, 257, 257, 258, 258, 288, 288, 289, 292, 340, 340, 379, 521], "ζ = 3/2": [29, 29, 46, 46, 62, 71, 76, 76, 100, 100, 173, 185, 257, 257, 258, 258, 288, 288, 290, 291, 340, 340, 379, 521]}}, "density_of_states": {"bin_width_cm-1": 40, "percent_of_modes": [1, 12, 21, 6, 11, 4, 16, 14, 7, 1, 4, 4, 0]}, "mean_frequency_cm-1": 211, "mean_frequency_by_element_cm-1": {"La": 132, "In": 116, "P": 261, "O": 336}, "debye_temperature_of_the_mean_frequency_K": 405, "widest_gap_cm-1": 27, "branch_groups": [{"branches": 12, "range_cm-1": [0, 198], "kinetic_energy_percent": {"La": 48, "In": 45}}, {"branches": 12, "range_cm-1": [225, 521], "kinetic_energy_percent": {"O": 48, "P": 45}}], "zero_point_energy_meV_per_atom": 39.3, "vibrational_free_energy_meV_per_atom": {"50 K": 39, "100 K": 36, "200 K": 19, "298 K": -7, "600 K": -129, "1000 K": -350}, "vibrational_entropy_J_per_K_mol_atoms": {"50 K": 3.1, "100 K": 9.7, "200 K": 21.4, "298 K": 30.0, "600 K": 46.4, "1000 K": 59.0}, "isochoric_heat_capacity_J_per_K_mol_atoms": {"50 K": 6.2, "100 K": 13.2, "200 K": 20.1, "298 K": 22.5, "600 K": 24.3, "1000 K": 24.7}, "isochoric_specific_heat_at_298_K_J_per_g_K": 0.299, "mean_on_site_force_constant_N_per_m": {"La": 168, "In": 117, "P": 131, "O": 113}, "rms_displacement_along_one_axis_at_298_K_Å": {"La": 0.073, "In": 0.091, "P": 0.083, "O": 0.087}, "rms_displacement_along_one_axis_at_0_K_Å": {"La": 0.033, "In": 0.039, "P": 0.049, "O": 0.059}, "rms_displacement_by_axis_at_298_K_Å": {"La": {"c": 0.075, "perpendicular to c": 0.071}, "In": {"c": 0.086, "perpendicular to c": 0.094}, "P": {"c": 0.087, "perpendicular to c": 0.081}, "O": {"c": 0.086, "perpendicular to c": 0.087}}}, "ground_state": {"method": "r²SCAN", "program": "dft", "energy_above_hull_meV_per_atom": 0, "magnetic_order": "none"}, "notes_on_the_results": {"notes": ["The zone's boundary is listed only where a wave doubles the cell. The softest mode there has 58% of its kinetic energy on La and 28% on In, and moves the atoms mostly perpendicular to c."]}, "run_times": {"this_property": ["r²SCAN single point, 9 runs (8 atoms, 128 k-points): 11 to 29 s each on 4 vCPUs (AMD EPYC), summing to 3.9 min.", "r²SCAN single point, 48 runs: from 15 s (16 atoms, 64 k-points) to 54 s (32 atoms, 32 k-points) on 16 vCPUs, summing to 21 min.", "r²SCAN DFPT permittivity and Born charges with their ground state (8 atoms, 100 k-points, further k-points of its own for the field's response): 24 s on 16 vCPUs (AMD EPYC).", "phonopy, phonon spectrum and thermal properties from given force constants (8 atoms): 2 s on 4 vCPUs (AMD EPYC).", "phonopy, phonon density of states from given force constants (8 atoms): 2 s on 4 vCPUs (AMD EPYC).", "phonopy, phonon dispersion from given force constants (8 atoms): 2 s on 4 vCPUs (AMD EPYC).", "Together these used 6.0 vCPU-hours."]}}